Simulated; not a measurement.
{"property": "local vibrational modes of a defect", "host": "hexagonal La₂O₃", "formula": "La2O3", "defect": "Y on a site of La paired with an interstitial H", "symbol": "Y_La–H_i", "charge": "+1", "space_group_of_the_host": "P-3m1", "series": ["Local modes of an interstitial H paired with another defect, in hexagonal La₂O₃", "Local modes of Y_La–H_i in hexagonal La₂O₃, by charge", "Local modes of Y_La–H_i(+1) across hosts"], "method": "Every value is calculated by DFT, and not measured, in the plane-wave PAW program VASP 6.6.1, and is in the meta-GGA r²SCAN unless it's under another method's name. The cell has 70 sites, on the lattice of r²SCAN in our DFT code, with one mean-value k-point, a cutoff of 500 eV and the PAW files H_GW, La_GW, O_GW_new and Y_sv. Its charge has a uniform background, and its forces no correction for that. Each run began with a rough one in PBEsol, from neutral atoms, whose mismatch in charge can set off a BRMIX warning there. The form and spin that it starts from were the lowest at this charge in HSE06, in a search of many sites, shapes and spins in our DFT code, on an earlier build, in which this charge is stable for some Fermi levels. That leaves out states whose carrier spreads into the host's bands. Such a search misses a lower form in about 4% of cases. r²SCAN relaxed that start, and moved the light atom (H#1) by ±0.02 Å along three axes. The other force constants began as the perfect supercell's in r²SCAN, with guessed springs for new bonds. Those that a local mode needs were then calculated, by further moves along it, until at least 95% of it lay along calculated moves. That analysis is by our own code. To compare methods, the screened hybrid HSE06 and the GGAs PBEsol and RPBE were each set to relax the defect in that cell, and to move it there along the highest of those modes, up to three (only the highest of a degenerate set), allowing for a small change in their shape. All keep that one lattice. Each method's own would change its values. A stretch's anharmonic levels solve Schrödinger's equation on r²SCAN's curve along that mode alone. That leaves out its coupling to bends, rotation and the neighbours' own motion, which matters most for H between two atoms or in a strong hydrogen bond. There is no dispersion term, spin–orbit coupling, temperature or zero-point expansion of the lattice.", "lab_check": "For modes of H, r²SCAN passed a check against 43 measured lines, mostly stretches, in Si, Ge, III–V and II–VI compounds and oxides. Taking the anharmonic fundamental where one is given, it was 3.3% off on average and 12% at worst, and its changes between defects in one host were 15% off, with the right sign in all 61 that were over 3%. Ten of those stretches have only a harmonic value, which was 5% too high on average. With the same anharmonic shifts, HSE06 was about 4% off (mostly too high), PBEsol 6% (mostly too low) and RPBE 3%. Over both H and heavier atoms, 45 isotope shifts were 4.6% off. Most of the measured lines were read in abstracts, reviews and tables, and no mode in a gap of the host's bands was among them.", "known_error": "In 95 defects in oxides, nitrides and other crystals with wide gaps, a cell of about twice this size changed local modes by 0.5% on average and 2.6% at most, but for one that relaxed otherwise. A 2×2×2 k-mesh changed those of about 120 defects by 0.2% on average and 3% at most. Harder PAW files at 950 eV changed 115 defects' modes by 0.5% on average and 7% at most. Moving every atom changed three defects' by at most 0.2%. A mode near a band's edge can count as local in one cell and not in another, and one can be missed if it's weakly localised, above all in a gap, or if it lies mostly on a displaced neighbour. Under 1,000 cm⁻¹ HSE06's values, which come from its forces, are now and then rough. ", "definitions": "A local mode here lies outside the perfect crystal's phonon bands (over 1% above their top, or in a gap and 2.5% clear of them), and has at least 30% of its kinetic energy on the light atoms and their neighbours. The defect's other atoms may have modes of their own, which are given apart, and only where they were calculated and lie over 2% above the bands. The point group is that of the atoms within about 3 Å of the defect, to 0.05 Å. Modes that it makes degenerate are given as one, at their mean, since the cell's shape and its k-points can split them, and can lower the point group too. Wavenumbers are harmonic unless they're called anharmonic, and are for each element's commonest isotope. Whether a mode shows in infrared absorption or Raman scattering isn't calculated. A light atom's force constants and own wavenumbers are with every other atom held, along its three principal axes, and aren't lines of a spectrum. Its quartiles are those of the wavenumbers among which its kinetic energy along that axis is shared once all atoms move. Inside the host's bands these are rough, since they rest mostly on the perfect crystal's force constants, and are no sharp lines. A small v is a vacancy.", "structure_in_r²SCAN": {"shape": "One Y lies on a 7-fold site of La, with 6 O at 2.17 to 2.57 Å and 1 H at 2.41 Å. One H lies between the sites, with 1 O at 0.98 Å. Those two atoms are 2.41 Å apart.", "point_group": "C1", "atoms_Å": {"H#1": "0.000 0.000 0.000", "O#2": "0.559 0.194 0.780", "Y#3": "-1.645 1.497 -0.929", "La#4": "0.548 -2.257 -0.829", "La#5": "-1.482 -0.953 2.229", "O#6": "-1.278 -0.729 -1.223"}, "largest_force_left_eV/Å": 0.009}, "electrons_in_r²SCAN": {"net_spin_μB": 0, "least_gap_within_one_spin_at_the_k_point_eV": 4.38, "energies_of_other_net_spins_above_it_unrelaxed_eV": {"2 μB": 4.38}}, "top_of_the_host's_phonon_bands_in_r²SCAN": "552 cm⁻¹, from the force constants of a perfect cell of 120 sites. Those lack the long-range field of the longest longitudinal optical waves, which may lie higher, or in a gap. Without that field a gap among the optical bands can also close, and a mode in it then isn't listed.", "local_modes": [{"r²SCAN_wavenumber_cm⁻¹": 3383, "degeneracy": 1, "lies": "513% above the host's phonon bands", "motion": "It mainly stretches O#2–H#1.", "shares_of_its_kinetic_energy": {"H#1": 0.94, "O#2": 0.06}, "moves_for_a_longest_of_1": {"H#1": "-0.56 -0.17 -0.81", "O#2": "0.04 0.01 0.05"}, "changes_of_bonds_with_those_moves": {"H#1–O#2": 1.06, "H#1–Y#3": -0.59, "H#1–La#4": -0.31, "H#1–La#5": 0.28}, "direction_of_H#1's_move": "36° from the c axis", "isotopes_in_r²SCAN": [{"change": "D in place of H at H#1", "wavenumber_cm⁻¹": 2467, "shift_cm⁻¹": -915.5, "ratio_of_H's_to_D's": 1.371}, {"change": "¹⁸O in place of ¹⁶O at O#2", "wavenumber_cm⁻¹": 3371, "shift_cm⁻¹": -11.8}], "anharmonic_in_r²SCAN": {"fundamental_cm⁻¹": "not given, as the stretch pulls on the neighbours too hard for one coordinate to describe it, which makes its harmonic value rough too", "change_in_O#2–H#1_in_Å_and_energy_in_eV": ["-0.261 2.956", "-0.130 0.488", "0.000 0.000", "0.130 0.242", "0.261 0.688", "0.391 1.099", "0.522 1.381", "0.652 1.510"]}, "by_method_cm⁻¹": {"r²SCAN": 3383, "HSE06": 3499, "PBEsol": 3129, "RPBE": 3290}, "methods'_range_as_%_of_their_mean": 11.1}, {"r²SCAN_wavenumber_cm⁻¹": 1142, "degeneracy": 1, "lies": "107% above the host's phonon bands", "motion": "H#1 moves across its bond to O#2: a bend, or wag.", "shares_of_its_kinetic_energy": {"H#1": 0.99}, "moves_for_a_longest_of_1": {"H#1": "-0.45 0.88 0.11"}, "changes_of_bonds_with_those_moves": {"H#1–Y#3": -0.82, "H#1–La#4": 0.95}, "direction_of_H#1's_move": "83° from the c axis", "isotopes_in_r²SCAN": [{"change": "D in place of H at H#1", "wavenumber_cm⁻¹": 814, "shift_cm⁻¹": -328.1, "ratio_of_H's_to_D's": 1.403}], "by_method_cm⁻¹": {"r²SCAN": 1142, "HSE06": 1121, "PBEsol": 1144, "RPBE": 1119}, "methods'_range_as_%_of_their_mean": 2.1}, {"r²SCAN_wavenumber_cm⁻¹": 667, "degeneracy": 1, "lies": "21% above the host's phonon bands", "motion": "H#1 moves across its bond to O#2: a bend, or wag.", "shares_of_its_kinetic_energy": {"H#1": 0.88, "O#2": 0.04, "O#6": 0.02}, "moves_for_a_longest_of_1": {"H#1": "0.69 0.42 -0.59", "O#2": "-0.05 -0.02 0.01"}, "changes_of_bonds_with_those_moves": {"H#1–La#5": 0.97}, "direction_of_H#1's_move": "54° from the c axis", "isotopes_in_r²SCAN": [{"change": "D in place of H at H#1", "no_value": "It then mixes with other modes, or no longer counts as local."}], "by_method_cm⁻¹": {"r²SCAN": 667, "HSE06": 684, "PBEsol": 732, "RPBE": 661}, "methods'_range_as_%_of_their_mean": 10.4}], "light_atoms_in_r²SCAN": [{"atom": "H#1", "neighbours_Å": {"O#2": 0.979, "Y#3": 2.41, "La#4": 2.466, "La#5": 2.841}, "nearest_N_O_or_F_that_it_faces": "O#6, at 1.91 Å from it and 2.87 Å from O#2, with an angle of 165° at the H", "principal_axes": [{"axis": "-0.56 -0.17 -0.81", "force_constant_eV/Å²": 39.8, "own_wavenumber_cm⁻¹": 3275, "quartiles_cm⁻¹": [3380, 3380, 3380]}, {"axis": "0.45 -0.88 -0.12", "force_constant_eV/Å²": 4.78, "own_wavenumber_cm⁻¹": 1135, "quartiles_cm⁻¹": [1140, 1140, 1140]}, {"axis": "-0.69 -0.43 0.57", "force_constant_eV/Å²": 1.52, "own_wavenumber_cm⁻¹": 640, "quartiles_cm⁻¹": [670, 670, 670]}], "harmonic_zero_point_energy_saved_by_D_meV": 89}], "bonds_by_method_Å": {"H#1–O#2": {"r²SCAN": 0.979, "HSE06": 0.974, "PBEsol": 1.0, "RPBE": 0.987}, "H#1···O#6": {"r²SCAN": 1.913, "HSE06": 1.935, "PBEsol": 1.857, "RPBE": 1.907}}, "host_crystal": {"primitive_cell_Å": ["3.9352 0.0000 0.0000", "-1.9676 3.4080 0.0000", "0.0000 0.0000 6.1270"], "supercell_matrices": {"70 sites": [[2, -1, 0], [-1, -3, -1], [1, 3, -1]]}}, "run_times": ["r²SCAN relaxation, force constants and local modes, in VASP, in the small cell (71 atoms): 4,384 s on 16 vCPUs (Intel Xeon).", "HSE06 relaxation and displacements, in VASP, in the small cell (71 atoms): 5,004 s on 32 vCPUs (Intel Xeon).", "PBEsol relaxation and displacements, in VASP, in the small cell (71 atoms): 835 s on 16 vCPUs (Intel Xeon).", "RPBE relaxation and displacements, in VASP, in the small cell (71 atoms): 670 s on 16 vCPUs (AMD EPYC).", "r²SCAN single point at another spin, in VASP, in the small cell (71 atoms): 447 s on 16 vCPUs (AMD EPYC)."]}